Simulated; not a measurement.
{"subject": "Segregation of Zn to the Σ13 (320)[001] symmetric tilt boundary of Cu (fcc)", "series": ["Guests at the Σ13 (320)[001] symmetric tilt boundary of Cu (fcc), in which the guest changes", "Zn at the grain boundaries of Cu (fcc), in which the boundary changes", "Zn at the Σ13 (320)[001] symmetric tilt boundary of fcc metals, in which the host changes"], "method": "Plane-wave PAW r²SCAN, at a cutoff of 450 eV, with no spin–orbit coupling, zero-point energy or entropy. The periodic cell has 150 sites and one guest for every 0.69 nm² of the boundary, 8.4 Å from its images. Its size is fixed, and its second boundary, whose atoms are held, is 12.6 Å away. The learned potential PET-MAD proposed forms at the boundary from 23 starts. r²SCAN relaxed 6 of those forms, mostly the likeliest to be lowest. The perfect crystal, in a cell of 108 sites, was searched likewise. The starts had the guest both on sites and in holes, and an atom that it replaces goes to the perfect crystal. A guest beside a vacancy wasn't tried, and a large one may lie lower there. Relaxations ran to 0.015 eV/Å, looser than the program's default, on 6 k-points with a Gaussian smearing of 0.25 eV. Each energy is a single point on 35 k-points, at a smearing of 0.15 eV, with a search for lower electronic states, extrapolated to no smearing. In those the program solves a few k-points and interpolates to the rest, which isn't its default, and the search's trials take a coarser mesh. The other cells' meshes are about as dense. The other methods are such single points on r²SCAN's lowest structures, scaled to their own volume of Cu: PBEsol (360 eV, lengths × 0.9964) and RPBE (360 eV, lengths × 1.0269). Neighbours are an element's atoms up to 1.25 times as far as its nearest. A segregation energy is a form's energy less that of the guest's lowest form in the perfect crystal, so a negative one means that the boundary binds it. Whether the guest would dissolve or precipitate isn't tested.", "known_errors": "In our tests on 14 cases in metals, twice the area moved the lowest segregation energy by 0.04 eV on average (6% of the mean size, and at most 0.20 eV), and the change in the work of separation by 0.05 eV on average (5% of the mean size, and at most 0.39 eV). Harder searches on other potentials found a form over 0.05 eV lower, in the bulk or at the boundary, in none of 40 random cases, and on the faces in 1 of 40.", "lab_check": "This sort missed its lab check, of segregation energies in metals. Differences between guests' enthalpies in one metal were off by 0.43 eV, or 139% of their measured size. The median of three of our higher-energy boundaries stood for a polycrystal. Ours is the lowest site's energy at 0 K, while a measurement is made hot, and averages over many sites.", "clean_boundary": {"method": "r²SCAN", "crystal": "fcc", "sigma": 13, "disorientation_deg": 22.62, "energy_J_m2": 0.842, "excess_volume_A": 0.23, "work_of_separation_J_m2": 3.01, "roomiest_hole_radius_A": 1.97, "roomiest_hole_radius_in_the_bulk_A": 1.79, "repeat_in_coincidence_cells": 1, "found_by": "A search of 3,648 trials on interatomic potentials, ranked by the learned PET-MAD, varied the grains' slide, the boundary's number of atoms and its repeat, at the crystal's composition. r²SCAN relaxed the lowest candidates, and this is the lowest of those that ended soundly, or the simplest that ties with it. Another form lies within 3% of its energy."}, "in_the_perfect_crystal": [{"form": "in place of Cu", "r²SCAN": {"site_without_the_guest": {"neighbours": "12 Cu at a mean 2.53 Å", "Voronoi_volume_A3": 11.4}, "guest_to_neighbours_A": {"Cu": [2.54, 2.54, 2.54, 2.54, 2.54, 2.54, 2.54, 2.54, 2.54, 2.54, 2.54, 2.54]}, "guest_Voronoi_volume_A3": 11.6, "largest_move_of_the_host_A": 0.02, "guest_Bader_charge_e": 0.24}}], "at_the_boundary": [{"form": "in place of Cu, on the plane (the roomiest site)", "such_places_per_nm2": 4.34, "r²SCAN": {"site_without_the_guest": {"neighbours": "13 Cu at a mean 2.68 Å", "Voronoi_volume_A3": 13.4}, "guest_to_neighbours_A": {"Cu": [2.67, 2.67, 2.67, 2.67, 2.68, 2.68, 2.68, 2.68, 2.68, 2.68, 2.7, 2.78, 2.78]}, "guest_Voronoi_volume_A3": 13.7, "largest_move_of_the_host_A": 0.04, "guest_Bader_charge_e": 0.29, "segregation_energy_eV": -0.18}}, {"form": "in place of Cu, 1.7 Å from the plane", "such_places_per_nm2": 8.68, "r²SCAN": {"site_without_the_guest": {"neighbours": "11 Cu at a mean 2.56 Å", "Voronoi_volume_A3": 12.5}, "guest_to_neighbours_A": {"Cu": [2.42, 2.42, 2.47, 2.52, 2.52, 2.65, 2.65, 2.65, 2.67, 2.73, 2.73]}, "guest_Voronoi_volume_A3": 12.8, "largest_move_of_the_host_A": 0.04, "guest_Bader_charge_e": 0.26, "segregation_energy_eV": -0.09}}, {"form": "in place of Cu, 1.3 Å from the plane", "such_places_per_nm2": 8.68, "r²SCAN": {"site_without_the_guest": {"neighbours": "12 Cu at a mean 2.56 Å", "Voronoi_volume_A3": 11.8}, "guest_to_neighbours_A": {"Cu": [2.47, 2.51, 2.51, 2.52, 2.52, 2.55, 2.56, 2.63, 2.64, 2.64, 2.67, 2.67]}, "guest_Voronoi_volume_A3": 12.0, "largest_move_of_the_host_A": 0.04, "guest_Bader_charge_e": 0.23, "segregation_energy_eV": -0.05}}, {"form": "in place of Cu, 2.7 Å from the plane", "such_places_per_nm2": 8.68, "r²SCAN": {"site_without_the_guest": {"neighbours": "12 Cu at a mean 2.55 Å", "Voronoi_volume_A3": 11.8}, "guest_to_neighbours_A": {"Cu": [2.5, 2.5, 2.52, 2.52, 2.53, 2.54, 2.58, 2.59, 2.6, 2.6, 2.63, 2.77]}, "guest_Voronoi_volume_A3": 12.0, "largest_move_of_the_host_A": 0.04, "guest_Bader_charge_e": 0.25, "segregation_energy_eV": -0.02}}, {"form": "in place of Cu, 1.1 Å from the plane (the tightest site)", "such_places_per_nm2": 8.68, "r²SCAN": {"site_without_the_guest": {"neighbours": "10 Cu at a mean 2.46 Å", "Voronoi_volume_A3": 11.3}, "guest_to_neighbours_A": {"Cu": [2.28, 2.38, 2.42, 2.42, 2.47, 2.47, 2.53, 2.53, 2.57, 2.67]}, "guest_Voronoi_volume_A3": 11.6, "largest_move_of_the_host_A": 0.05, "guest_Bader_charge_e": 0.18, "segregation_energy_eV": -0.02}}, {"form": "in place of Cu, on the plane", "such_places_per_nm2": 4.34, "r²SCAN": {"site_without_the_guest": {"neighbours": "11 Cu at a mean 2.51 Å", "Voronoi_volume_A3": 11.8}, "guest_to_neighbours_A": {"Cu": [2.49, 2.49, 2.51, 2.51, 2.51, 2.51, 2.52, 2.52, 2.52, 2.52, 2.7]}, "guest_Voronoi_volume_A3": 12.1, "largest_move_of_the_host_A": 0.04, "guest_Bader_charge_e": 0.25, "segregation_energy_eV": -0.01}}], "lowest_form": {"segregation_energy_eV": {"r²SCAN": -0.18, "PBEsol": -0.19, "RPBE": -0.16}, "agreement": "The methods agree on the sign. In r²SCAN, PBEsol and RPBE the boundary binds the guest. They span 0.03 eV, or 16% of the largest."}, "cohesion": {"method": "The cell is parted at the weakest cut that was found for the clean boundary (others may be as weak) by 13 Å of vacuum, with a dipole correction, and relaxed. The change in the work of separation is the guest's energy on the faces less that in its lowest form at the boundary (Rice and Wang's measure), so a positive one strengthens it and a negative one embrittles it. This is ideal brittle parting, with no plasticity, and it matters only as far as the guest gathers there. r²SCAN relaxed 4 of the potential's forms on the faces.", "lab_check": "This sort passed its lab check, of the sign of a guest's effect on cohesion in metals. Most of those measurements are loose, and the size of the change is unchecked.", "with_the_guest_in_its_lowest_form_on_or_just_under_either_face": {"form": "in place of Cu, in the outermost plane of a face", "r²SCAN": {"site_without_the_guest": {"neighbours": "6 Cu at a mean 2.46 Å"}, "guest_to_neighbours_A": {"Cu": [2.47, 2.47, 2.5, 2.5, 2.5, 2.55]}, "largest_move_of_the_host_A": 0.03, "guest_Bader_charge_e": 0.19, "change_in_work_function_eV": -0.03, "segregation_energy_eV": -0.32}, "change_in_work_of_separation_eV_per_guest": {"r²SCAN": -0.14, "PBEsol": -0.16, "RPBE": -0.1}, "at_this_coverage": {"r²SCAN": {"J_m2": -0.03, "percent_of_the_clean_work": -1.1}}, "agreement": "The methods agree on the sign. In r²SCAN, PBEsol and RPBE it lowers the work of separation of the boundary. They span 0.06 eV, or 38% of the largest."}, "with_the_guest_left_where_that_cut_finds_it": {"form": "in place of Cu, 0.3 Å beneath the outermost plane of a face, though open to the vacuum", "r²SCAN": {"site_without_the_guest": {"neighbours": "7 Cu at a mean 2.48 Å"}, "guest_to_neighbours_A": {"Cu": [2.5, 2.51, 2.52, 2.52, 2.53, 2.53, 2.56]}, "largest_move_of_the_host_A": 0.02, "guest_Bader_charge_e": 0.21, "change_in_work_function_eV": -0.03, "segregation_energy_eV": -0.31}, "change_in_work_of_separation_eV_per_guest": {"r²SCAN": -0.13, "PBEsol": -0.14, "RPBE": -0.09}, "at_this_coverage": {"r²SCAN": {"J_m2": -0.03, "percent_of_the_clean_work": -1.0}}, "agreement": "The methods agree on the sign. In r²SCAN, PBEsol and RPBE it lowers the work of this parting, which isn't the easiest. They span 0.05 eV, or 36% of the largest."}}, "structure": {"about": "The lowest form at the boundary, relaxed in r²SCAN, in Å, from the guest outwards. The boundary is normal to z.", "cell": [[5.363, 6.446, 0.0], [-5.363, 6.446, 0.0], [0.0, 0.0, 25.242]], "atoms": "Zn 0.00 0.00 0.00; Cu -1.80 1.51 1.28; Cu -1.80 1.51 -1.28; Cu 1.80 1.51 1.28; Cu 1.80 1.51 -1.28; Cu -1.79 -0.92 1.76; Cu 0.00 -2.42 -1.14; Cu 0.00 -2.42 1.14; Cu -1.79 -0.92 -1.76; Cu 1.79 -0.92 -1.76; Cu 1.79 -0.92 1.76; Cu 0.00 2.70 0.00; Cu 0.00 0.51 2.74; Cu 0.00 0.51 -2.74; Cu -3.58 0.01 0.00; Cu 3.58 0.01 0.00; Cu 0.00 3.01 2.45; Cu 0.00 3.01 -2.45; Cu 0.00 -1.92 -3.45; Cu 0.00 -1.92 3.45; Cu -1.78 -3.76 0.00; Cu 1.79 -3.76 0.00; Cu -3.58 0.51 2.72; Cu 3.58 0.51 2.72; Cu -3.58 0.51 -2.72; Cu 3.58 0.51 -2.72; Cu -1.79 4.03 1.13; Cu 1.79 4.03 1.13; Cu -1.79 4.03 -1.13; Cu 1.79 4.03 -1.13; Cu -1.79 -3.44 -2.46; Cu 1.79 -3.44 -2.46; Cu -1.79 -3.44 2.46; Cu 1.79 -3.44 2.46; Cu -1.79 2.00 3.82; Cu 1.79 2.00 3.82; Cu -1.79 2.00 -3.82; Cu 1.79 2.00 -3.82; Cu -1.79 -0.45 4.29; Cu 1.79 -0.45 4.29; Cu -1.79 -0.45 -4.29; Cu 1.79 -0.45 -4.29; Cu 0.00 -4.94 -1.27; Cu 0.00 -4.94 1.27; Cu -3.58 -1.92 -3.44; Cu -3.58 -1.92 3.44; Cu 3.58 -1.92 -3.44; Cu 3.58 -1.92 3.44; Cu 0.00 1.02 5.27; Cu 0.00 1.02 -5.27; Cu 0.00 5.52 1.73; Cu 0.00 5.53 -1.74; Cu 0.00 -4.45 -3.82; Cu 0.00 -4.45 3.82; Cu -1.79 -2.93 4.89; Cu 1.79 -2.93 -4.89; Cu -1.79 -2.93 -4.89; Cu 1.79 -2.93 4.89; Cu 0.00 3.51 4.89; Cu 0.00 3.51 -4.89; Cu 0.00 -1.44 5.86; Cu 0.00 -1.44 -5.87; Cu -3.58 1.02 5.27; Cu 3.58 1.02 5.26; Cu -3.58 1.02 -5.27; Cu 3.58 1.02 -5.27; Cu -1.79 0.03 6.77; Cu 1.79 0.03 6.77; Cu -1.79 0.03 -6.77; Cu 1.79 0.03 -6.77; Cu -3.58 -1.44 5.86; Cu 3.58 -1.44 5.86; Cu -3.58 -1.44 -5.86; Cu 3.58 -1.44 -5.86; Cu -1.79 2.52 6.31; Cu 1.79 2.52 6.31; Cu -1.79 2.52 -6.32; Cu 1.79 2.52 -6.32; Cu 0.00 5.99 4.29; Cu 0.00 6.00 -4.29; Cu 0.00 -3.93 6.31; Cu 0.00 -3.92 -6.32; Cu 0.00 1.53 7.74; Cu 0.00 1.53 -7.74; Cu -1.79 -2.42 7.36; Cu 1.79 -2.42 7.36; Cu 1.79 -2.42 -7.37; Cu -1.79 -2.42 -7.37; Cu 0.00 4.02 7.36; Cu 0.00 4.02 -7.37; Cu 0.00 -0.96 8.34; Cu 0.00 -0.96 -8.34; Cu -3.58 1.53 7.74; Cu 3.58 1.53 7.74; Cu -3.57 1.53 -7.74; Cu 3.58 1.53 -7.74; Cu -3.57 -0.96 8.34; Cu 3.58 -0.96 8.34; Cu -3.58 -0.96 -8.34; Cu 3.58 -0.96 -8.34; Cu 0.00 -6.41 6.76; Cu 0.00 -6.41 -6.77; Cu -1.79 0.51 9.18; Cu 1.79 0.51 9.18; Cu -1.79 0.51 -9.18; Cu 1.79 0.51 -9.18; Cu 0.00 -3.41 8.81; Cu 0.00 -3.41 -8.81; Cu -1.79 3.04 8.81; Cu 1.79 3.04 8.81; Cu -1.79 3.04 -8.81; Cu 1.79 3.04 -8.81; Cu -1.79 -1.91 9.91; Cu 1.79 -1.91 9.91; Cu -1.79 -1.91 -9.91; Cu 1.79 -1.91 -9.91; Cu 0.00 2.04 10.17; Cu 0.00 2.04 -10.17; Cu 0.00 -0.48 10.88; Cu 0.00 4.54 9.91; Cu 0.00 4.54 -9.91; Cu 0.00 -0.48 -10.89; Cu 0.00 -5.93 9.18; Cu 0.00 -5.93 -9.18; Cu -3.58 2.04 10.17; Cu 3.58 2.04 10.17; Cu -3.57 2.04 -10.17; Cu 3.58 2.04 -10.17; Cu -3.57 -0.48 10.88; Cu 3.58 -0.48 10.88; Cu -3.57 -0.48 -10.89; Cu 3.58 -0.48 -10.89; Cu -1.79 1.01 11.49; Cu 1.79 1.01 11.49; Cu -1.79 1.01 -11.49; Cu 1.79 1.01 -11.49; Cu 0.00 -2.91 11.35; Cu 0.00 -2.91 -11.35; Cu 1.79 3.54 11.35; Cu -1.79 3.54 11.35; Cu 1.79 3.54 -11.35; Cu -1.79 3.54 -11.35; Cu 0.00 -5.43 11.49; Cu 0.00 -5.43 -11.49; Cu -1.79 -1.41 12.62; Cu 1.79 -1.41 12.62; Cu 0.00 2.36 12.62; Cu -1.79 -4.09 12.62; Cu 1.79 -4.09 12.62; Cu 0.00 5.03 12.62"}, "run_times": ["relaxations with the learned potential PET-MAD, which propose the guest's sites, 3 runs (108 to 150 atoms): 141 to 198 s each on 16 vCPUs (AMD EPYC).", "r²SCAN relaxation, 4 runs (108 to 109 atoms): 78 to 178 s each on 8 vCPUs (AMD EPYC).", "r²SCAN single point, with a search for lower electronic states, in the DFT code, 9 runs (108 to 150 atoms): 354 to 1,412 s each on 16 vCPUs (AMD EPYC, Intel Xeon).", "r²SCAN single point, with a search for lower electronic states, in the DFT code (108 atoms): 32 s on one H200.", "PBEsol stresses of the perfect crystal, for its lattice, in the DFT code (1 atoms): 4 s on 16 vCPUs (AMD EPYC).", "PBEsol single point, with a search for lower electronic states, in the DFT code, 2 runs (108 atoms): 319 to 584 s each on 8 vCPUs (AMD EPYC).", "RPBE stresses of the perfect crystal, for its lattice, in the DFT code (1 atoms): 5 s on 16 vCPUs (AMD EPYC).", "RPBE single point, with a search for lower electronic states, in the DFT code, 2 runs (108 atoms): 466 to 612 s each on 8 vCPUs (AMD EPYC).", "r²SCAN relaxation, 12 runs (150 to 151 atoms): 117 to 373 s each on 16 vCPUs (AMD EPYC, Intel Xeon).", "PBEsol single point, with a search for lower electronic states, in the DFT code (150 atoms): 593 s on 16 vCPUs (AMD EPYC).", "PBEsol single point, with a search for lower electronic states, in the DFT code, 2 runs (150 atoms): 21 to 34 s each on one H200.", "RPBE single point, with a search for lower electronic states, in the DFT code (150 atoms): 568 s on 16 vCPUs (Intel Xeon).", "RPBE single point, with a search for lower electronic states, in the DFT code, 2 runs (150 atoms): 21 to 28 s each on one H200.", "r²SCAN relaxation (150 atoms): 16 s on one H200.", "r²SCAN relaxation (150 atoms): 13 s on one H100.", "r²SCAN single point, with a search for lower electronic states, in the DFT code, 2 runs (150 atoms): 60 to 61 s each on one H100.", "PBEsol single point, with a search for lower electronic states, in the DFT code, 2 runs (150 atoms): 28 to 37 s each on one H100.", "RPBE single point, with a search for lower electronic states, in the DFT code, 2 runs (150 atoms): 30 s each on one H100."]}